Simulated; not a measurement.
{"property": "segregation of a dopant, solute or vacancy to a planar fault", "host": "ZnO", "host_structure": "wurtzite", "fault": "I2 stacking fault on (0 0 0 1)", "guest": "interstitial Li, at a charge of +1", "series": ["Interstitials at the I2 stacking fault on (0 0 0 1) in wurtzite ZnO"], "definition": "A segregation energy is that of the cell with the guest at a site, less that with it at the reference, 11.5 Å from the fault's middle. A negative one means that the fault binds the guest. The cell has a uniform background of opposite charge, and no free carriers. The record is for this charge alone, which needn't be the stable one. The fault is polar: in r²SCAN an electron's potential energy steps by −0.168 eV across it, as the height rises towards the cation face. So a positive guest lies 0.168 eV higher anywhere above the fault, until free carriers screen the step. Its energies are shifted to count from the crystal on the other side, with the repeated cell's own field taken out. Every method takes r²SCAN's step, so they agree more than they otherwise would.", "method": "r²SCAN, with plane waves and PAW, in a fixed periodic cell of 240 sites, in which the faults lie 26 Å apart and the guest 11.2 Å from its images. The learned potential PET-MAD, which knows no charge, relaxed 32 starts, in the empty spheres and bonds near the fault and far from it. r²SCAN relaxed every atom from 19 starts, among them the potential's lowest forms, shaken and without symmetry. The plane waves faded out smoothly about a cutoff of 540 eV, with Gaussian smearing of 0.01 eV, and energies are taken to zero width. The k-mesh was 2×2×1, shifted off Γ. The DFT code's search for lower electronic states ran on each final structure, and included magnetic ones. HSE06 and PBEsol repeated the main sites as single points on r²SCAN's structures, at 510 and 510 eV. The structures were scaled by 0.999 for PBEsol, which brings the pure host to that functional's own volume. There is no spin–orbit coupling, and no vibration or temperature. Neighbours are listed out to 2.40 Å, or to 1.22 times the nearest one's distance if that is more.", "known_errors": "No segregation energy has been checked against a measurement. Wider or longer cells moved ten guests' energies by 0.003 eV (3%) on average, and at most by 0.019. A search with about three times the starts, and harder shakes, changed one of 32 cases drawn at random by over 0.01 eV: an interstitial H, by 0.08. None of those guests had a lone pair.", "segregation_energy_on_the_lowest_site_found_in_the_fault's_own_layers_eV": {"r2SCAN": -0.232, "HSE06": -0.274, "PBEsol": -0.184}, "agreement": "The methods agree on the sign. They span 0.09, or 39% of their mean size.", "sites": [{"height_ang": 0.91, "segregation_energy_eV": {"r2SCAN": 0.753}, "r2SCAN": {"neighbours_ang": "3 O at 2.122, 3 O at 2.209, 3 Zn at 2.231, 1 Zn at 2.254", "bader_charge_e": 0.88, "gap_on_a_mesh_that_misses_the_band_edges_eV": 1.59}}, {"height_ang": -0.99, "segregation_energy_eV": {"r2SCAN": -0.232, "HSE06": -0.274, "PBEsol": -0.184}, "r2SCAN": {"neighbours_ang": "1 O at 1.870, 3 O at 1.883", "bader_charge_e": 0.87, "gap_on_a_mesh_that_misses_the_band_edges_eV": 1.62}}, {"height_ang": 1.63, "segregation_energy_eV": {"r2SCAN": -0.15}, "r2SCAN": {"neighbours_ang": "1 O at 1.873, 3 O at 1.882", "bader_charge_e": 0.87, "gap_on_a_mesh_that_misses_the_band_edges_eV": 1.59}}, {"height_ang": -1.69, "segregation_energy_eV": {"r2SCAN": 0.672}, "r2SCAN": {"neighbours_ang": "3 O at 2.122, 3 O at 2.208, 3 Zn at 2.232, 1 Zn at 2.250", "bader_charge_e": 0.88, "gap_on_a_mesh_that_misses_the_band_edges_eV": 1.63}}, {"height_ang": -3.71, "segregation_energy_eV": {"r2SCAN": 0.008}, "r2SCAN": {"neighbours_ang": "3 O at 1.916", "bader_charge_e": 0.88, "gap_on_a_mesh_that_misses_the_band_edges_eV": 1.67}}, {"height_ang": 4.13, "segregation_energy_eV": {"r2SCAN": 0.176}, "r2SCAN": {"neighbours_ang": "3 O at 1.913", "bader_charge_e": 0.88, "gap_on_a_mesh_that_misses_the_band_edges_eV": 1.58}}, {"height_ang": -11.53, "role": "the reference", "stands_at_eV": 0.0, "r2SCAN": {"neighbours_ang": "3 O at 1.914", "bader_charge_e": 0.88, "gap_on_a_mesh_that_misses_the_band_edges_eV": 1.71}}], "clean_fault_r2SCAN": {"energy_mJ_per_m2": 68.4, "expansion_along_the_normal_ang": 0.025, "volume_for_each_site_ang3": 11.82}, "perfect_crystal_r2SCAN": {"space_group": "P6_3mc (186)", "unstrained_cell_to_which_the_indices_refer": {"a_ang": 3.236, "b_ang": 3.236, "c_ang": 5.212, "alpha": 90.0, "beta": 90.0, "gamma": 120.0}, "bulk_modulus_at_fixed_shape_and_sites_GPa": 150, "unstrained_gap_eV": 1.26}, "structures_r2SCAN": {"about": "The atoms are those nearest the guest, in Å from it, with z along the fault's normal.", "cell_ang": [[9.707, -5.604, 0.0], [0.0, 11.208, 0.0], [-1.618, -0.934, 26.083]], "at_a_height_of_-0.99_ang": ["Li 0.000 0.000 0.000", "O 0.000 0.000 -1.870", "O -1.538 0.888 0.624", "O 0.000 -1.776 0.624", "O 1.538 0.888 0.624", "Zn -1.732 -1.000 1.384", "Zn 0.000 2.000 1.384", "Zn 1.732 -1.000 1.384", "Zn -1.719 0.992 -1.426", "Zn 0.000 -1.984 -1.426", "Zn 1.719 0.992 -1.426"], "at_the_reference": ["Li 0.000 0.000 0.000", "O -1.538 -0.888 0.714", "O 0.000 1.776 0.715", "O 1.538 -0.888 0.715", "Zn -1.739 -1.004 -1.325", "Zn 0.000 2.009 -1.324", "Zn 1.740 -1.004 -1.325", "Zn 1.714 0.990 1.479", "Zn 0.000 -1.979 1.479", "Zn -1.714 0.990 1.479", "O 1.578 0.911 -1.803", "O 0.000 -1.822 -1.803", "O -1.578 0.911 -1.803"]}, "run_times": ["r²SCAN relaxation of the perfect crystal, in the DFT code (4 atoms): 13 s on 8 vCPUs (AMD EPYC).", "r²SCAN relaxation of a fault, with single points of it and of the perfect crystal, in the DFT code, 2 runs (20 to 36 atoms): 61 to 100 s each on 16 vCPUs (AMD EPYC).", "a search of a guest's sites and forms on the learned potential PET-MAD (240 atoms): 231 s on 16 vCPUs (AMD EPYC).", "r²SCAN runs of the wide cell without a guest, in the DFT code, 2 runs (240 atoms): 33 to 207 s each on 16 vCPUs (AMD EPYC, Intel Xeon).", "r²SCAN relaxation and single point of a guest at one site, in the DFT code, 19 runs (241 atoms): 419 to 1,574 s each on 16 vCPUs (AMD EPYC, Intel Xeon).", "HSE06 single points on r²SCAN's structures, in the DFT code (241 atoms): 1,606 s on 32 vCPUs (AMD EPYC).", "PBEsol search for the perfect crystal's volume, in the DFT code (4 atoms): 4 s on 8 vCPUs (AMD EPYC).", "PBEsol single points on r²SCAN's structures, in the DFT code, 2 runs (241 atoms): 298 to 927 s each on 16 vCPUs (Intel Xeon)."]}